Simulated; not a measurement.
{"material": "Fm-3m YP(100) on I-42d CuInTe₂(001)", "family": "metals on semiconductors and insulators", "design": {"substrate": "CuInTe2", "film": "YP", "fit": 1}, "method": "One abrupt interface between two stoichiometric slabs in vacuum, at 0 K, with the film strained to the substrate. Indices are on the axes of each space group's standard setting. Each crystal was relaxed beforehand in r²SCAN+rVV10 in VASP. The learned potential PET-MAD ranked its faces and endings, and with D3 chose the arrangement, and but for magnetic metals and some other magnets set the film's thinning and inner displacements and each slab's far face, which DFT holds as they are. r²SCAN+rVV10 in our DFT code (PAW, 480 eV, dipole correction) relaxed up to 6 Å on each side of the interface, and the same atoms of each slab alone, for up to three pairs of endings. The values are those of the pair with the highest work of separation less the cost of its two cuts, which is the potential's less what the bare slabs gain in DFT. Band edges are those of the unstrained bulk crystals in HSE06, plus any spin–orbit shift from r²SCAN in VASP, lined up by the atoms' potentials in each slab's middle, and followed to the interface along any field there.", "check_against_measurements": {"summary": "The barriers were compared with published measurements on 249 pairs, whatever face was measured and with a pair's two barriers related by its measured gap, and were 0.45 eV off for electrons and 0.53 for holes (root mean square), with the largest misses on wide gaps. Their differences between two substrates under one metal beat predicting none, though for electrons only narrowly without the gaps of over 5 eV, but those between two metals on one substrate didn't: they were 0.44 eV off against 0.38, though 70% of those measured at 0.2 eV or more had the right sign. The works were compared with those of 62 pairs, mostly from liquid drops on ceramics or glass and then raised by 28% (the median by which the solid metals' calculated surface energies exceed their liquids' measured surface tensions), and were 0.76 J/m² too high on average, most of all on nitrides, SiC and diamond, and their differences were worse than predicting none (1.04 against 0.54 J/m²). The dipole is unchecked. Where two metals' barriers were calculated to differ by 0.65 eV or more, the measured difference was typically a third of that, so a ranking of metals is the calculation's, and may not hold in real contacts. The 25 electron barriers that were calculated at 0.6 eV or less, with 1.5 eV or more for holes, were 0.5 eV too low on average. About a fifth of the library was added after this comparison: most of its magnets, ordered alloys and semimetals, every crystal of over 24 atoms, and those with Pr, Nd or a noble gas. Eleven electron barriers with those metals, seven of them Cr's, were then 0.77 eV off, or 0.43 without Cr on BN, which was 2.2 eV too low. Three more were stopped unfinished.", "properties": {"electron barrier": {"bar": "missed, with an error in a change of substrate of 0.63 eV, against a bar of 0.40 and 1.31 for predicting no change", "least_change_taken_as_resolved": "0.65 eV"}, "hole barrier": {"bar": "missed, with an error in a change of substrate of 0.80 eV, against a bar of 0.40 and 1.71 for predicting no change", "least_change_taken_as_resolved": "0.8 eV"}}, "failed": {"a barrier's change between two metals on one substrate": "an error of 0.44 eV, against a bar of 0.40 and 0.38 for predicting no change", "work of separation": "an error in a change of 1.04 J/m², against a bar of 0.45 and 0.54 for predicting no change"}}, "known_limit": "Against measurements of liquid metals on crystals with a gap, this method's works of separation did worse than predicting no change. They are those of ideal, clean faces, and can be many times the measured ones, above all on diamond, SiC and nitrides. Our DFT code often warns that a k-mesh, which is shifted off Γ, lacks the crystal's symmetry. For 107 bulk crystals with that warning, the HSE06 gaps were within 0.1 eV of VASP's. Its effect on the slabs is untested.", "warnings": ["Nothing tests how far the two crystals would react in time, or whether this interface could be grown. Other faces, endings or oxygen contents can give very different values."], "caution": "Some of these results are doubtful; see the notes after them.", "substrate": {"formula": "CuInTe2", "space_group": "I-42d", "lattice_lengths_A": [6.209, 6.209, 12.407], "face": "(001)", "cells_in_the_ending": 1, "outer_planes_before_relaxing": "Te, CuIn at 1.6 Å (the cut goes through a plane of Te₂, and leaves it partly filled, with Te)", "on_the_relaxed_bare_face": "each element's outermost atom lies at a depth of 0.0 Å for Te, 2.1 Å for Cu and 2.1 Å for In", "hse06_gap_eV": 0.83, "r2scan_rvv10_gap_without_spin_orbit_coupling_eV": 0.46, "spin_orbit_coupling_included": true, "bare_ionisation_energy_eV": 5.65, "bare_electron_affinity_eV": 4.82}, "film": {"formula": "YP", "space_group": "Fm-3m", "lattice_lengths_A": [5.67, 5.67, 5.67], "face": "(100)", "cells_in_the_ending": 1, "outer_planes_before_relaxing": "YP, YP at 2.8 Å", "on_the_relaxed_bare_face": "each element's outermost atom lies at a depth of 0.0 Å for P and 0.1 Å for Y", "note": "The lattice lengths are the unstrained crystal's, and the bare levels the strained film's.", "bare_work_function_eV": 4.02}, "fit": "5 cells of YP(100) on 2 of CuInTe₂(001), with [031] along [110], in 77.1 Å² and 114 atoms; the film is strained by −2.1% and −2.1% in the plane and +0.5% along its normal", "values": {"electron_barrier_eV": 0.72, "hole_barrier_eV": 0.11, "work_of_separation_J_per_m2": 0.57, "shortest_distance_across_A": 2.49, "interface_dipole_eV": -1.53}, "standard_errors": {"electron_barrier_eV": 0.2, "hole_barrier_eV": 0.2, "interface_dipole_eV": 0.2}, "definitions": {"electron_barrier_eV": "The substrate's conduction edge less the Fermi level.", "hole_barrier_eV": "The Fermi level less the substrate's valence edge.", "work_of_separation_J_per_m2": "The energy to part the interface into two relaxed slabs, with the film still strained.", "shortest_distance_across_A": "The shortest distance between an atom of the substrate and one of the film.", "interface_dipole_eV": "How far joining raises the film's levels against the substrate's, from where a common vacuum level puts them.", "standard_errors": "Rough allowances for tied endings, a field in a slab, charge in r²SCAN's bands or a semimetal's gap on the k-mesh. They aren't statistical, and leave out the method's own error."}, "search": ["the learned potential PET-MAD, with D3's dispersion, relaxed 32 placings, and has a work of separation of 0.58 J/m² for this one", "CuInTe₂ ends, before relaxing and in one cell of its face, in Te, CuIn at 1.6 Å (the cut goes through a plane of Te₂, and leaves it partly filled, with Te)", "YP ends, before relaxing and in one cell of its face, in YP, YP at 2.8 Å"], "other_endings": [], "bonding": "shortest distance across 2.49 Å (P–Te, the film's atom first); contacts within 1.17 times their covalent radii and 0.7 Å of both atoms' shortest: P–Te 1.3 per nm² at 2.49 Å, P–In 1.3 per nm² at 2.82 Å, Y–Te 1.3 per nm² at 3.02 Å, Y–In 2.6 per nm² at 3.28–3.58 Å, Y–Cu 1.3 per nm² at 3.58 Å", "structure": {"cell_A": [[6.209, 6.209, 0.0], [-6.209, 6.209, 0.0], [0.0, 0.0, 51.84]], "symbols": "Te Cu In Te Te Cu In Te Te Cu In Te Te Cu In Te Te Cu In Te Te Cu In Te Te Cu In Te Te Cu In Te Te Cu In Te Te Cu In Te Te Cu In Te Te Cu In Te Te Cu In Te Te Cu In Te Te Cu In Te Te Cu In Te Y P Y P Y P Y P Y P Y P Y P Y P Y P Y P Y P Y P Y P Y P Y P Y P Y P Y P Y P Y P Y P Y P Y P Y P Y P", "substrate_atoms": 64, "positions_from_the_learned_potential_A": [[1.67, 4.45, 6.7], [0.49, 9.88, 8.73], [2.63, 5.71, 8.82], [-1.47, 10.65, 10.18], [1.56, 1.75, 10.13], [-3.09, 9.3, 11.7], [0.0, 0.04, 11.75], [-1.76, 7.76, 13.28], [1.76, 4.66, 13.28], [3.1, 6.21, 14.83], [-0.0, 9.31, 14.83], [-4.66, 7.55, 16.38], [4.66, 4.87, 16.38], [6.21, 6.21, 17.93], [3.1, 3.1, 17.93], [1.34, 4.66, 19.48], [-1.34, 7.76, 19.48], [-0.0, 9.31, 21.03], [3.1, 6.21, 21.03], [-1.55, 10.65, 22.59], [1.55, 1.76, 22.59], [3.1, 3.1, 24.14], [6.21, 6.21, 24.14], [-1.76, 7.76, 25.69], [1.76, 4.66, 25.69], [3.04, 6.27, 27.21], [-0.04, 9.35, 27.29], [-4.56, 7.46, 28.71], [4.47, 4.87, 28.78], [0.07, 12.29, 30.22], [2.64, 3.33, 30.57], [-1.19, 7.84, 30.89], [1.67, 10.66, 6.7], [0.49, 3.67, 8.73], [-3.58, 5.71, 8.82], [-1.47, 4.44, 10.18], [1.56, 7.95, 10.13], [-3.09, 3.09, 11.7], [0.0, 6.25, 11.75], [4.44, 7.76, 13.28], [-4.44, 4.66, 13.28], [-3.1, 6.21, 14.83], [-0.0, 3.1, 14.83], [1.55, 7.55, 16.38], [-1.55, 4.87, 16.38], [-0.0, 6.21, 17.93], [3.1, 9.31, 17.93], [1.34, 10.87, 19.48], [-1.34, 1.55, 19.48], [-0.0, 3.1, 21.03], [-3.1, 6.21, 21.03], [-1.55, 4.44, 22.59], [1.55, 7.97, 22.59], [3.1, 9.31, 24.14], [-0.0, 6.21, 24.14], [4.44, 7.76, 25.69], [-4.44, 4.66, 25.69], [-2.93, 6.07, 27.26], [0.02, 3.04, 27.3], [1.89, 7.95, 28.83], [-1.64, 4.56, 28.89], [-0.02, 6.39, 29.15], [0.84, 9.94, 31.01], [-1.35, 1.58, 31.51], [-2.01, 4.35, 45.02], [-0.77, 1.87, 45.14], [-0.77, 1.87, 42.28], [-2.01, 4.35, 42.25], [-2.01, 4.35, 39.42], [-0.77, 1.86, 39.42], [-0.78, 1.86, 36.63], [-2.02, 4.35, 36.56], [-2.01, 4.4, 33.74], [-0.73, 1.91, 33.9], [1.72, 3.11, 45.02], [-3.25, 6.83, 45.14], [-3.25, 6.83, 42.28], [1.71, 3.11, 42.25], [1.72, 3.1, 39.42], [-3.25, 6.83, 39.42], [-3.26, 6.84, 36.57], [1.71, 3.11, 36.58], [1.78, 3.15, 33.74], [-3.29, 6.84, 33.78], [2.96, 6.83, 45.02], [4.2, 4.35, 45.14], [4.2, 4.35, 42.28], [2.95, 6.83, 42.25], [2.96, 6.83, 39.42], [4.2, 4.35, 39.42], [4.2, 4.35, 36.57], [2.95, 6.84, 36.59], [2.95, 6.79, 33.78], [4.24, 4.36, 33.78], [0.47, 11.8, 45.02], [1.72, 9.32, 45.14], [1.71, 9.32, 42.28], [0.47, 11.8, 42.25], [0.47, 11.8, 39.42], [1.72, 9.31, 39.42], [1.71, 9.32, 36.56], [0.47, 11.8, 36.57], [0.48, 11.83, 33.71], [1.73, 9.31, 33.67], [-0.77, 8.08, 45.02], [0.47, 5.59, 45.14], [0.47, 5.59, 42.28], [-0.77, 8.08, 42.25], [-0.77, 8.07, 39.42], [0.47, 5.59, 39.42], [0.47, 5.58, 36.57], [-0.77, 8.07, 36.62], [-0.77, 8.05, 33.8], [0.48, 5.57, 33.75]], "relaxed_positions_A": [[1.67, 4.45, 6.7], [0.49, 9.88, 8.73], [2.63, 5.71, 8.82], [-1.47, 10.65, 10.18], [1.56, 1.75, 10.13], [-3.09, 9.3, 11.7], [0.0, 0.04, 11.75], [-1.76, 7.76, 13.28], [1.76, 4.66, 13.28], [3.1, 6.21, 14.83], [0.0, 9.31, 14.83], [-4.66, 7.55, 16.38], [4.66, 4.87, 16.38], [6.21, 6.21, 17.93], [3.1, 3.1, 17.93], [1.34, 4.66, 19.48], [-1.34, 7.76, 19.48], [0.0, 9.31, 21.03], [3.1, 6.21, 21.03], [-1.55, 10.65, 22.59], [1.55, 1.76, 22.59], [3.1, 3.1, 24.14], [6.21, 6.21, 24.14], [-1.76, 7.76, 25.69], [1.76, 4.66, 25.69], [3.01, 6.3, 27.21], [-0.04, 9.35, 27.27], [-4.59, 7.43, 28.72], [4.52, 4.93, 28.74], [0.08, 12.25, 30.27], [2.87, 3.24, 30.43], [-1.12, 7.74, 30.91], [1.67, 10.66, 6.7], [0.49, 3.67, 8.73], [-3.58, 5.71, 8.82], [-1.47, 4.44, 10.18], [1.56, 7.95, 10.13], [-3.09, 3.09, 11.7], [0.0, 6.25, 11.75], [4.44, 7.76, 13.28], [-4.44, 4.66, 13.28], [-3.1, 6.21, 14.83], [0.0, 3.1, 14.83], [1.55, 7.55, 16.38], [-1.55, 4.87, 16.38], [0.0, 6.21, 17.93], [3.1, 9.31, 17.93], [1.34, 10.87, 19.48], [-1.34, 1.55, 19.48], [0.0, 3.1, 21.03], [-3.1, 6.21, 21.03], [-1.55, 4.44, 22.59], [1.55, 7.97, 22.59], [3.1, 9.31, 24.14], [0.0, 6.21, 24.14], [4.44, 7.76, 25.69], [-4.44, 4.66, 25.69], [-2.96, 6.08, 27.24], [0.03, 3.05, 27.29], [1.89, 7.97, 28.83], [-1.65, 4.6, 28.85], [0.06, 6.35, 29.14], [0.83, 9.92, 31.13], [-1.28, 1.61, 31.56], [-2.01, 4.31, 45.11], [-0.77, 1.82, 45.23], [-0.77, 1.82, 42.37], [-2.02, 4.31, 42.34], [-2.01, 4.3, 39.52], [-0.77, 1.82, 39.52], [-0.78, 1.82, 36.73], [-2.01, 4.3, 36.64], [-1.99, 4.35, 33.82], [-0.73, 1.86, 33.98], [1.71, 3.07, 45.11], [-3.25, 6.79, 45.23], [-3.26, 6.79, 42.37], [1.71, 3.07, 42.34], [1.71, 3.06, 39.52], [-3.25, 6.79, 39.52], [-3.25, 6.79, 36.65], [1.72, 3.06, 36.66], [1.79, 3.09, 33.84], [-3.27, 6.78, 33.82], [2.95, 6.79, 45.11], [4.2, 4.31, 45.23], [4.2, 4.31, 42.37], [2.95, 6.79, 42.34], [2.95, 6.79, 39.52], [4.2, 4.3, 39.52], [4.21, 4.31, 36.65], [2.96, 6.8, 36.66], [2.96, 6.76, 33.84], [4.24, 4.31, 33.79], [0.47, 11.76, 45.11], [1.71, 9.28, 45.23], [1.71, 9.27, 42.37], [0.47, 11.76, 42.34], [0.47, 11.75, 39.52], [1.71, 9.27, 39.52], [1.71, 9.28, 36.65], [0.47, 11.76, 36.66], [0.49, 11.79, 33.81], [1.73, 9.26, 33.72], [-0.77, 8.03, 45.11], [0.47, 5.55, 45.23], [0.47, 5.55, 42.37], [-0.77, 8.03, 42.34], [-0.77, 8.03, 39.52], [0.47, 5.54, 39.52], [0.48, 5.54, 36.65], [-0.76, 8.03, 36.69], [-0.76, 8.0, 33.9], [0.5, 5.52, 33.79]], "largest_force_eV_per_A": 0.033}, "notes_on_the_results": {"warnings": ["CuInTe₂'s bare levels, and so the dipole, are those of its partly filled plane, and may be far from a real surface's. So may the line-up, where the crystals hardly bond.", "The Fermi level has reached r²SCAN's own valence band, whose carriers hold it back, so the barriers are less sure. The edges are read just behind the relaxed atoms.", "YP has few states at its Fermi level, which its faces, strain or doping can therefore move, and it's calculated without spin–orbit coupling.", "The joined cell has rearranged, moving an atom of In in CuInTe₂ by 2.5 Å, and another search could end elsewhere.", "The crystals have begun to react or mix, and the values include that. These atoms have lost at least half of their shortest bonds to their own crystal, and are bonded to the other: 1 Te of CuInTe₂ (from In to P)."]}, "run_times": ["structure search with the learned potential PET-MAD and D3 (114 atoms): 169 s on 16 vCPUs (AMD EPYC).", "r²SCAN+rVV10 potentials and edges of a bulk crystal in our DFT code (8 atoms): 7 s on 16 vCPUs (AMD EPYC).", "HSE06 band edges of a bulk crystal in our DFT code (8 atoms): 14 s on 16 vCPUs (AMD EPYC).", "r²SCAN+rVV10 relaxation of a slab in our DFT code, 3 runs (50 to 114 atoms): 19 to 401 s each on 16 vCPUs (Intel Xeon).", "r²SCAN+rVV10 single point of a slab in our DFT code (114 atoms): 456 s on 60 vCPUs (Intel Xeon).", "r²SCAN+rVV10 single point of a slab in our DFT code, 2 runs (50 to 64 atoms): 135 to 154 s each on 16 vCPUs (AMD EPYC, Intel Xeon)."]}